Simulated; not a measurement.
{"material": "R-3c Ti₂O₃(0001) on P6₃/mmc InSe(0001)", "family": "metals on semiconductors and insulators", "design": {"substrate": "InSe", "film": "Ti2O3", "fit": 1}, "method": "One abrupt interface between two stoichiometric slabs in vacuum, at 0 K, with the film strained to the substrate. Indices are on the axes of each space group's standard setting. Each crystal was relaxed beforehand in r²SCAN+rVV10 in VASP. The learned potential PET-MAD ranked its faces and endings, and with D3 chose the arrangement, and but for magnetic metals and some other magnets set the film's thinning and inner displacements and each slab's far face, which DFT holds as they are. r²SCAN+rVV10 in our DFT code (PAW, 480 eV, dipole correction) relaxed up to 6 Å on each side of the interface, and the same atoms of each slab alone, for up to three pairs of endings. The values are those of the pair with the highest work of separation less the cost of its two cuts, which is the potential's less what the bare slabs gain in DFT. Band edges are those of the unstrained bulk crystals in HSE06, plus any spin–orbit shift from r²SCAN in VASP, lined up by the atoms' potentials in each slab's middle, and followed to the interface along any field there.", "check_against_measurements": {"summary": "The barriers were compared with published measurements on 249 pairs, whatever face was measured and with a pair's two barriers related by its measured gap, and were 0.45 eV off for electrons and 0.53 for holes (root mean square), with the largest misses on wide gaps. Their differences between two substrates under one metal beat predicting none, though for electrons only narrowly without the gaps of over 5 eV, but those between two metals on one substrate didn't: they were 0.44 eV off against 0.38, though 70% of those measured at 0.2 eV or more had the right sign. The works were compared with those of 62 pairs, mostly from liquid drops on ceramics or glass and then raised by 28% (the median by which the solid metals' calculated surface energies exceed their liquids' measured surface tensions), and were 0.76 J/m² too high on average, most of all on nitrides, SiC and diamond, and their differences were worse than predicting none (1.04 against 0.54 J/m²). The dipole is unchecked. Where two metals' barriers were calculated to differ by 0.65 eV or more, the measured difference was typically a third of that, so a ranking of metals is the calculation's, and may not hold in real contacts. The 25 electron barriers that were calculated at 0.6 eV or less, with 1.5 eV or more for holes, were 0.5 eV too low on average. About a fifth of the library was added after this comparison: most of its magnets, ordered alloys and semimetals, every crystal of over 24 atoms, and those with Pr, Nd or a noble gas. Eleven electron barriers with those metals, seven of them Cr's, were then 0.77 eV off, or 0.43 without Cr on BN, which was 2.2 eV too low. Three more were stopped unfinished.", "properties": {"electron barrier": {"bar": "missed, with an error in a change of substrate of 0.63 eV, against a bar of 0.40 and 1.31 for predicting no change", "least_change_taken_as_resolved": "0.65 eV"}, "hole barrier": {"bar": "missed, with an error in a change of substrate of 0.80 eV, against a bar of 0.40 and 1.71 for predicting no change", "least_change_taken_as_resolved": "0.8 eV"}}, "failed": {"a barrier's change between two metals on one substrate": "an error of 0.44 eV, against a bar of 0.40 and 0.38 for predicting no change", "work of separation": "an error in a change of 1.04 J/m², against a bar of 0.45 and 0.54 for predicting no change"}}, "known_limit": "Against measurements of liquid metals on crystals with a gap, this method's works of separation did worse than predicting no change. They are those of ideal, clean faces, and can be many times the measured ones, above all on diamond, SiC and nitrides.", "warnings": ["Nothing tests how far the two crystals would react in time, or whether this interface could be grown. Other faces, endings or oxygen contents can give very different values."], "caution": "Some of these results are doubtful; see the notes after them.", "substrate": {"formula": "InSe", "space_group": "P6_3/mmc", "lattice_lengths_A": [4.026, 4.026, 16.911], "face": "(0001)", "cells_in_the_ending": 1, "outer_planes_before_relaxing": "Se, In at 1.3 Å", "on_the_relaxed_bare_face": "each element's outermost atom lies at a depth of 0.0 Å for Se and 1.3 Å for In", "hse06_gap_eV": 1.12, "r2scan_rvv10_gap_without_spin_orbit_coupling_eV": 0.81, "spin_orbit_coupling_included": true, "bare_ionisation_energy_eV": 5.69, "bare_electron_affinity_eV": 4.57}, "film": {"formula": "Ti2O3", "space_group": "R-3c", "lattice_lengths_A": [5.09, 5.09, 13.769], "face": "(0001)", "cells_in_the_ending": 1, "outer_planes_before_relaxing": "Ti, O₃ at 1.0 Å, Ti at 2.0 Å, Ti at 2.3 Å", "on_the_relaxed_bare_face": "each element's outermost atom lies at a depth of 0.0 Å for O and 0.7 Å for Ti", "note": "The lattice lengths are the unstrained crystal's, and the bare levels the strained film's.", "bare_work_function_eV": 4.6}, "fit": "4 cells of Ti₂O₃(0001) on 7 of InSe(0001), with [1-210] along [5-4-10], in 98.2 Å² and 204 atoms; the film is strained by +4.6% and +4.6% in the plane and −5.2% along its normal", "values": {"electron_barrier_eV": -0.18, "hole_barrier_eV": 1.3, "work_of_separation_J_per_m2": 0.41, "shortest_distance_across_A": 2.56, "interface_dipole_eV": 0.21}, "standard_errors": {"electron_barrier_eV": 0.2, "hole_barrier_eV": 0.2, "interface_dipole_eV": 0.2}, "definitions": {"electron_barrier_eV": "The substrate's conduction edge less the Fermi level.", "hole_barrier_eV": "The Fermi level less the substrate's valence edge.", "work_of_separation_J_per_m2": "The energy to part the interface into two relaxed slabs, with the film still strained.", "shortest_distance_across_A": "The shortest distance between an atom of the substrate and one of the film.", "interface_dipole_eV": "How far joining raises the film's levels against the substrate's, from where a common vacuum level puts them.", "standard_errors": "Rough allowances for tied endings, a field in a slab, charge in r²SCAN's bands or a semimetal's gap on the k-mesh. They aren't statistical, and leave out the method's own error."}, "search": ["the learned potential PET-MAD, with D3's dispersion, relaxed 32 placings, and has a work of separation of 0.29 J/m² for this one", "InSe ends, before relaxing and in one cell of its face, in Se, In at 1.3 Å", "Ti₂O₃ ends, before relaxing and in one cell of its face, in Ti, O₃ at 1.0 Å, Ti at 2.0 Å, Ti at 2.3 Å"], "other_endings": [], "bonding": "shortest distance across 2.56 Å (Ti–Se, the film's atom first); contacts within 1.17 times their covalent radii and 0.7 Å of both atoms' shortest: Ti–Se 6.1 per nm² at 2.56–3.09 Å", "structure": {"cell_A": [[-2.013, 10.459, 0.0], [-8.051, -6.973, 0.0], [0.0, 0.0, 50.4]], "symbols": "Se In In Se Se In In Se Se In In Se Se In In Se Se In In Se Se In In Se Se In In Se Se In In Se Se In In Se Se In In Se Se In In Se Se In In Se Se In In Se Se In In Se Se In In Se Se In In Se Se In In Se Se In In Se Se In In Se Se In In Se Se In In Se Ti O O O Ti Ti O O O Ti Ti O O O Ti Ti O O O Ti Ti O O O Ti Ti O O O Ti Ti O O O Ti Ti O O O Ti Ti O O O Ti Ti O O O Ti Ti O O O Ti Ti O O O Ti Ti O O O Ti Ti O O O Ti Ti O O O Ti Ti O O O Ti Ti O O O Ti Ti O O O Ti Ti O O O Ti Ti O O O Ti Ti O O O Ti Ti O O O Ti Ti O O O Ti Ti O O O Ti", "substrate_atoms": 84, "positions_from_the_learned_potential_A": [[-6.03, -1.16, 7.13], [-4.02, -2.32, 8.4], [-4.03, -2.32, 11.2], [-6.04, -1.16, 12.47], [-4.03, -2.32, 15.6], [-6.04, -1.16, 16.86], [-6.04, -1.16, 19.66], [-4.03, -2.32, 20.92], [-6.04, -1.16, 24.05], [-4.02, -2.33, 25.29], [-4.08, -2.42, 28.11], [-5.98, -1.17, 29.46], [-8.04, 2.33, 7.13], [-6.03, 1.17, 8.4], [-6.04, 1.16, 11.2], [-8.05, 2.32, 12.47], [-6.04, 1.16, 15.6], [-8.05, 2.32, 16.86], [-8.05, 2.32, 19.66], [-6.04, 1.16, 20.92], [-8.05, 2.32, 24.05], [-6.04, 1.17, 25.29], [-5.84, 1.1, 28.11], [-8.01, 2.06, 29.45], [-4.02, 2.33, 7.13], [-2.01, 1.17, 8.4], [-2.01, 1.16, 11.2], [-4.03, 2.32, 12.47], [-2.01, 1.16, 15.6], [-4.03, 2.32, 16.86], [-4.03, 2.32, 19.66], [-2.01, 1.16, 20.92], [-4.03, 2.32, 24.05], [-2.02, 1.16, 25.31], [-1.9, 1.34, 28.17], [-3.96, 2.46, 29.5], [-6.03, 5.82, 7.13], [-4.02, 4.66, 8.4], [-4.03, 4.65, 11.2], [-6.04, 5.81, 12.47], [-4.03, 4.65, 15.6], [-6.04, 5.81, 16.86], [-6.04, 5.81, 19.66], [-4.03, 4.65, 20.92], [-6.04, 5.81, 24.05], [-4.03, 4.65, 25.23], [-3.97, 4.63, 27.97], [-5.85, 5.72, 29.5], [-8.04, -4.64, 7.13], [-8.05, 4.66, 8.4], [-8.05, 4.65, 11.2], [-8.05, -4.65, 12.47], [-8.05, 4.65, 15.6], [-8.05, -4.65, 16.86], [-8.05, -4.65, 19.66], [-8.05, 4.65, 20.92], [-8.05, -4.65, 24.05], [-8.05, 4.65, 25.31], [-7.85, 4.51, 28.18], [-7.77, -4.54, 29.45], [-2.01, 5.82, 7.13], [-8.05, -2.32, 8.4], [-8.05, -2.32, 11.2], [-2.01, 5.81, 12.47], [-8.05, -2.32, 15.6], [-2.01, 5.81, 16.86], [-2.01, 5.81, 19.66], [-8.05, -2.32, 20.92], [-2.01, 5.81, 24.05], [-8.06, -2.33, 25.29], [-8.02, -2.19, 28.11], [-2.1, 5.73, 29.5], [-2.01, -1.16, 7.13], [-2.01, 8.14, 8.4], [-2.01, 8.13, 11.2], [-2.01, -1.16, 12.47], [-2.01, 8.13, 15.6], [-2.01, -1.16, 16.86], [-2.01, -1.16, 19.66], [-2.01, 8.13, 20.92], [-2.01, -1.16, 24.05], [-2.02, 8.14, 25.31], [-2.15, 8.07, 28.18], [-2.17, -1.04, 29.45], [-5.98, -1.15, 42.58], [-6.72, 2.29, 43.27], [-7.67, -0.5, 43.26], [-9.61, 1.71, 43.27], [-5.98, 6.98, 42.44], [-8.0, 1.18, 42.35], [-6.25, 0.58, 41.22], [-4.34, -1.79, 41.22], [-7.36, -2.27, 41.22], [-5.98, -1.16, 40.07], [-5.98, 6.98, 39.89], [-4.73, -0.07, 38.89], [-5.68, -2.8, 38.89], [-7.56, -0.61, 38.89], [-8.0, 1.16, 37.97], [-5.99, -1.16, 37.63], [-9.26, 0.08, 36.71], [-8.32, 2.8, 36.72], [-6.43, 0.62, 36.71], [-5.99, 6.98, 35.78], [-8.0, 1.16, 35.46], [-7.68, -0.68, 34.52], [-4.73, 0.07, 34.52], [-5.55, -2.87, 34.52], [-5.99, -1.16, 33.49], [-5.98, 6.96, 33.31], [-7.29, -2.33, 32.36], [-6.35, 0.55, 32.36], [-4.32, -1.7, 32.36], [-7.99, 1.22, 31.91], [-2.97, 7.56, 42.58], [-1.68, 0.55, 43.27], [-2.63, -2.25, 43.26], [-4.58, -0.03, 43.27], [-9.0, -1.74, 42.44], [-2.96, -0.57, 42.35], [-3.23, 9.3, 41.22], [-9.38, -0.05, 41.22], [-4.34, 6.44, 41.22], [-2.96, 7.55, 40.07], [-9.0, -1.74, 39.89], [-1.71, 8.65, 38.89], [-2.66, 5.92, 38.89], [-4.54, 8.1, 38.89], [-2.97, -0.58, 37.97], [-2.97, 7.56, 37.63], [-4.22, -1.67, 36.71], [-3.28, 1.05, 36.72], [-1.4, -1.12, 36.71], [-9.0, -1.74, 35.78], [-2.97, -0.58, 35.45], [-4.67, 8.02, 34.54], [-1.7, 8.79, 34.56], [-2.52, 5.84, 34.55], [-2.97, 7.51, 33.52], [-9.03, -1.74, 33.31], [-4.2, 6.33, 32.39], [-3.31, 9.22, 32.48], [-9.35, 0.09, 32.39], [-2.92, -0.62, 31.91], [-1.96, 2.34, 42.58], [-2.69, 5.78, 43.27], [-3.64, 2.98, 43.26], [-5.59, 5.2, 43.27], [-10.01, 3.49, 42.44], [-3.97, 4.66, 42.35], [-2.23, 4.07, 41.22], [-8.37, -5.28, 41.22], [-3.33, 1.22, 41.22], [-1.96, 2.33, 40.07], [-10.01, 3.49, 39.89], [-0.7, 3.42, 38.89], [-1.65, 0.69, 38.89], [-3.53, 2.87, 38.89], [-3.97, 4.65, 37.97], [-1.96, 2.33, 37.63], [-5.23, 3.56, 36.71], [-4.29, 6.28, 36.72], [-2.4, 4.11, 36.71], [-10.01, 3.49, 35.82], [-3.98, 4.65, 35.47], [-3.67, 2.8, 34.55], [-0.7, 3.57, 34.54], [-1.53, 0.61, 34.56], [-2.0, 2.36, 33.52], [-10.01, 3.49, 33.36], [-3.22, 1.13, 32.39], [-2.41, 4.01, 32.39], [-0.35, 1.79, 32.48], [-3.98, 4.65, 31.65], [-6.99, 4.08, 42.58], [-5.71, -2.93, 43.27], [-6.66, -5.73, 43.26], [-8.61, -3.52, 43.27], [-4.98, 1.75, 42.44], [-6.99, -4.05, 42.35], [-7.26, 5.81, 41.22], [-5.35, 3.44, 41.22], [-8.36, 2.96, 41.22], [-6.99, 4.07, 40.07], [-4.98, 1.75, 39.89], [-5.74, 5.16, 38.89], [-6.68, 2.43, 38.89], [-8.56, 4.62, 38.89], [-6.99, -4.07, 37.97], [-6.99, 4.07, 37.63], [-8.25, -5.15, 36.71], [-7.31, -2.43, 36.72], [-5.42, -4.61, 36.71], [-4.98, 1.74, 35.78], [-6.99, -4.07, 35.45], [-8.69, 4.55, 34.56], [-5.73, 5.31, 34.55], [-6.55, 2.36, 34.54], [-6.95, 4.09, 33.52], [-4.97, 1.77, 33.31], [-8.26, 2.94, 32.47], [-7.4, 5.76, 32.39], [-5.31, 3.62, 32.38], [-7.05, -4.08, 31.9]], "relaxed_positions_A": [[-6.03, -1.16, 7.13], [-4.02, -2.32, 8.4], [-4.03, -2.32, 11.2], [-6.04, -1.16, 12.47], [-4.03, -2.32, 15.6], [-6.04, -1.16, 16.86], [-6.04, -1.16, 19.66], [-4.03, -2.32, 20.92], [-6.04, -1.16, 24.05], [-4.01, -2.32, 25.3], [-4.08, -2.39, 28.11], [-5.99, -1.15, 29.44], [-8.04, 2.33, 7.13], [-6.03, 1.17, 8.4], [-6.04, 1.16, 11.2], [-8.05, 2.32, 12.47], [-6.04, 1.16, 15.6], [-8.05, 2.32, 16.86], [-8.05, 2.32, 19.66], [-6.04, 1.16, 20.92], [-8.05, 2.32, 24.05], [-6.04, 1.17, 25.3], [-5.89, 1.11, 28.1], [-8.05, 1.99, 29.46], [-4.02, 2.33, 7.13], [-2.01, 1.17, 8.4], [-2.01, 1.16, 11.2], [-4.03, 2.32, 12.47], [-2.01, 1.16, 15.6], [-4.03, 2.32, 16.86], [-4.03, 2.32, 19.66], [-2.01, 1.16, 20.92], [-4.03, 2.32, 24.05], [-2.03, 1.15, 25.36], [-1.9, 1.44, 28.21], [-4.04, 2.48, 29.47], [-6.03, 5.82, 7.13], [-4.02, 4.66, 8.4], [-4.03, 4.65, 11.2], [-6.04, 5.81, 12.47], [-4.03, 4.65, 15.6], [-6.04, 5.81, 16.86], [-6.04, 5.81, 19.66], [-4.03, 4.65, 20.92], [-6.04, 5.81, 24.05], [-4.03, 4.65, 25.22], [-3.99, 4.64, 27.96], [-5.82, 5.77, 29.49], [-8.04, -4.64, 7.13], [-8.05, 4.66, 8.4], [-8.05, 4.65, 11.2], [-8.05, -4.65, 12.47], [-8.05, 4.65, 15.6], [-8.05, -4.65, 16.86], [-8.05, -4.65, 19.66], [-8.05, 4.65, 20.92], [-8.05, -4.65, 24.05], [-8.06, 4.66, 25.36], [-7.81, 4.48, 28.21], [-7.67, -4.5, 29.47], [-2.01, 5.82, 7.13], [-8.05, -2.32, 8.4], [-8.05, -2.32, 11.2], [-2.01, 5.81, 12.47], [-8.05, -2.32, 15.6], [-2.01, 5.81, 16.86], [-2.01, 5.81, 19.66], [-8.05, -2.32, 20.92], [-2.01, 5.81, 24.05], [-8.06, -2.34, 25.3], [-8.02, -2.2, 28.11], [-2.1, 5.69, 29.47], [-2.01, -1.16, 7.13], [-2.01, 8.14, 8.4], [-2.01, 8.13, 11.2], [-2.01, -1.16, 12.47], [-2.01, 8.13, 15.6], [-2.01, -1.16, 16.86], [-2.01, -1.16, 19.66], [-2.01, 8.13, 20.92], [-2.01, -1.16, 24.05], [-2.0, 8.13, 25.35], [-2.21, 8.07, 28.21], [-2.23, -0.95, 29.44], [-5.99, -1.15, 42.57], [-6.72, 2.3, 43.25], [-7.67, -0.5, 43.24], [-9.61, 1.72, 43.26], [-5.99, 6.98, 42.43], [-8.0, 1.18, 42.34], [-6.25, 0.59, 41.21], [-4.34, -1.79, 41.21], [-7.36, -2.27, 41.21], [-5.98, -1.16, 40.06], [-5.99, 6.98, 39.87], [-4.73, -0.07, 38.88], [-5.68, -2.79, 38.88], [-7.56, -0.61, 38.88], [-8.0, 1.17, 37.96], [-5.99, -1.16, 37.62], [-9.26, 0.08, 36.7], [-8.32, 2.8, 36.7], [-6.43, 0.63, 36.7], [-5.99, 6.98, 35.78], [-8.0, 1.17, 35.45], [-7.7, -0.67, 34.52], [-4.71, 0.08, 34.52], [-5.56, -2.88, 34.52], [-5.99, -1.16, 33.51], [-5.97, 6.96, 33.3], [-7.29, -2.3, 32.37], [-6.33, 0.55, 32.37], [-4.34, -1.71, 32.37], [-7.99, 1.21, 31.9], [-2.97, 7.57, 42.57], [-1.68, 0.55, 43.25], [-2.64, -2.24, 43.24], [-4.58, -0.03, 43.26], [-9.01, -1.74, 42.43], [-2.97, -0.56, 42.34], [-3.23, 9.3, 41.21], [-9.38, -0.05, 41.21], [-4.34, 6.45, 41.21], [-2.96, 7.56, 40.06], [-9.01, -1.74, 39.87], [-1.71, 8.65, 38.88], [-2.66, 5.92, 38.88], [-4.54, 8.1, 38.88], [-2.97, -0.58, 37.96], [-2.97, 7.56, 37.62], [-4.23, -1.66, 36.7], [-3.29, 1.06, 36.7], [-1.4, -1.12, 36.7], [-9.0, -1.74, 35.78], [-2.97, -0.57, 35.45], [-4.69, 8.05, 34.54], [-1.68, 8.8, 34.55], [-2.53, 5.83, 34.54], [-2.99, 7.53, 33.51], [-9.03, -1.75, 33.29], [-4.22, 6.37, 32.37], [-3.29, 9.23, 32.46], [-9.36, 0.07, 32.38], [-2.94, -0.61, 31.89], [-1.96, 2.34, 42.57], [-2.69, 5.78, 43.25], [-3.64, 2.98, 43.24], [-5.59, 5.2, 43.26], [-10.01, 3.49, 42.43], [-3.97, 4.67, 42.34], [-2.23, 4.07, 41.21], [-8.37, -5.28, 41.21], [-3.33, 1.22, 41.21], [-1.96, 2.33, 40.06], [-10.01, 3.49, 39.87], [-0.71, 3.42, 38.88], [-1.65, 0.69, 38.88], [-3.53, 2.88, 38.88], [-3.98, 4.65, 37.96], [-1.96, 2.33, 37.62], [-5.23, 3.57, 36.7], [-4.29, 6.29, 36.7], [-2.4, 4.11, 36.7], [-10.01, 3.49, 35.81], [-3.97, 4.65, 35.46], [-3.68, 2.82, 34.54], [-0.68, 3.58, 34.53], [-1.54, 0.59, 34.55], [-1.98, 2.36, 33.5], [-10.02, 3.49, 33.36], [-3.24, 1.15, 32.38], [-2.37, 4.01, 32.37], [-0.36, 1.77, 32.46], [-3.98, 4.66, 31.67], [-6.99, 4.08, 42.57], [-5.71, -2.93, 43.25], [-6.66, -5.73, 43.24], [-8.61, -3.51, 43.26], [-4.98, 1.75, 42.43], [-6.99, -4.05, 42.34], [-7.26, 5.82, 41.21], [-5.35, 3.44, 41.21], [-8.36, 2.96, 41.21], [-6.99, 4.07, 40.06], [-4.98, 1.75, 39.87], [-5.74, 5.16, 38.88], [-6.68, 2.44, 38.88], [-8.57, 4.62, 38.88], [-7.0, -4.06, 37.96], [-6.99, 4.07, 37.62], [-8.25, -5.15, 36.7], [-7.31, -2.43, 36.7], [-5.42, -4.6, 36.7], [-4.98, 1.74, 35.78], [-7.0, -4.06, 35.45], [-8.71, 4.57, 34.55], [-5.71, 5.32, 34.54], [-6.55, 2.34, 34.54], [-6.96, 4.08, 33.51], [-4.97, 1.78, 33.29], [-8.28, 2.96, 32.46], [-7.37, 5.77, 32.39], [-5.34, 3.59, 32.37], [-7.03, -4.07, 31.91]], "largest_force_eV_per_A": 0.075}, "notes_on_the_results": {"warnings": ["The Fermi level has reached r²SCAN's own conduction band, whose carriers hold it back, so the barriers are less sure. The edges are read just behind the relaxed atoms.", "A negative barrier's size isn't reliable, since the edges were corrected after the charge had settled, and the k-mesh misses the band's extremum. It means that there is little or no barrier, and that the other is about the gap.", "Alone, the slab of Ti₂O₃ has rearranged, moving an atom of Ti by 1.6 Å. Its bare levels are that slab's, and the work is measured against it."]}, "run_times": ["structure search with the learned potential PET-MAD and D3 (204 atoms): 285 s on 16 vCPUs (Intel Xeon).", "r²SCAN+rVV10 potentials and edges of a bulk crystal in our DFT code (8 atoms): 8 s on 16 vCPUs (Intel Xeon).", "HSE06 band edges of a bulk crystal in our DFT code (8 atoms): 14 s on 16 vCPUs (Intel Xeon).", "r²SCAN+rVV10 relaxation of a slab in our DFT code, 3 runs (84 to 204 atoms): 48 to 470 s each on 16 vCPUs (AMD EPYC).", "r²SCAN+rVV10 single point of a slab in our DFT code (204 atoms): 498 s on 60 vCPUs (AMD EPYC).", "r²SCAN+rVV10 single point of a slab in our DFT code, 2 runs (84 to 120 atoms): 62 to 171 s each on 16 vCPUs (AMD EPYC)."]}